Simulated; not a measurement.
{"formula": "Ba2BiO4", "space_group": "C2", "property": "effective masses", "method": {"name": "r²SCAN without spin–orbit coupling or phonons, as the bare bands' conductivity masses, averaged over each edge's carriers at 300 K", "program": "The DFT code and BoltzTraP2 26.3.1"}, "notes": ["A carrier's mass is the harmonic mean over directions.", "The distance to the next band is the least at one k-point, among the states within 0.1 eV of the edge.", "Spin–orbit coupling on its heavy atoms can change the masses markedly.", "Values are capped at 50 mₑ. A heavier mass is only rough, and the interpolation's noise can make it far too light.", "Coordinates of k are in the reciprocal axes of the conventional cell.", "The remaining notes are on the crystal's structure and ground state.", "The ground state's two gaps alone don't show whether spin–orbit coupling has inverted the bands."], "caution": "Some of these results are doubtful; see the notes after them.", "values": {"electron_mass_mₑ": 0.42, "electron_masses_by_direction_mₑ": {"along b": 0.26, "along c": 0.3, "normal to the bc plane": "over 50"}, "electron_density_of_states_mass_mₑ": 1.4, "effective_density_of_conduction_states_at_300_K_per_cm3": 4.3e+19, "conduction_bottom_at": "zone-boundary point k = (0.5, 0.5, 0)", "distance_to_the_next_conduction_band_eV": 0.02, "hole_mass_mₑ": 0.85, "hole_masses_by_direction_mₑ": {"along c": 0.56, "along b": 0.57, "normal to the bc plane": "over 50"}, "hole_density_of_states_mass_mₑ": 2.0, "effective_density_of_valence_states_at_300_K_per_cm3": 7e+19, "valence_top_at": "zone-boundary point k = (0.5, 0.5, −0.5)", "distance_to_the_next_valence_band_eV": 0.0}, "structure": {"cell": {"a": 27.573, "b": 6.209, "c": 6.211, "beta": 103}, "sites": [["Ba", "4c", 0.0516, 0, 0.2902], ["Ba", "4c", 0.0522, 0.5297, 0.8173], ["Ba", "4c", 0.1984, 0.0335, 0.4581], ["Ba", "4c", 0.1993, 0.5081, 0.9323], ["Bi", "4c", 0.125, 0.0197, 0.8742], ["Bi", "4c", 0.1251, 0.5166, 0.3774], ["O", "4c", 0.041, 0.5565, 0.2634], ["O", "4c", 0.0452, 0.9921, 0.8257], ["O", "4c", 0.1135, 0.258, 0.6217], ["O", "4c", 0.1252, 0.2604, 0.1154], ["O", "4c", 0.125, 0.7772, 0.6348], ["O", "4c", 0.1342, 0.779, 0.1231], ["O", "4c", 0.2045, 0.0532, 0.9211], ["O", "4c", 0.2112, 0.467, 0.5213]], "relaxed_in": "r²SCAN", "starting_structure": "a guess, made by putting other elements into another crystal's structure, and relaxing or resizing it with learned potentials"}, "ground_state": {"method": "r²SCAN", "program": "dft", "energy_above_hull_meV_per_atom": 0, "magnetic_order": "none"}, "notes_on_the_results": {"notes": ["Electrons, whose edge lies at the zone-boundary point k = (0.5, 0.5, 0): 0.26 mₑ along b, 0.30 along c and 190 normal to the bc plane, with a harmonic mean of 0.42. Their density-of-states mass, with all bands and valleys, is 1.44 mₑ. At the edge's own wavevector, the next band lies 0.06 eV higher. Among the states within 0.1 eV of the edge, that vertical distance falls to about 0.02 eV.", "Holes, whose edge lies at the zone-boundary point k = (0.5, 0.5, −0.5): 0.56 mₑ along c, 0.57 along b and 97 normal to the bc plane, with a harmonic mean of 0.85. Their density-of-states mass, with all bands and valleys, is 1.98 mₑ. At the edge's own wavevector, the next band lies 0.01 eV lower. Among the states within 0.1 eV of the edge, that vertical distance falls to zero.", "The gap of these bands, 0.28 eV, is well under HSE06's with spin–orbit coupling, 0.61, so a light band's mass is probably too light.", "The remaining notes are on the crystal's structure and ground state.", "The crystal's relaxation began in space group P1 with 28 atoms in the primitive cell, and ended within 0.03 Å of the higher symmetry of space group C2.", "In r²SCAN, a gap as narrow as this crystal's is often half the real one, or less."], "on_the_method": {"known_error": "These bands' gap is far from HSE06's, which our tests don't cover, and a light band's mass can then be off by a factor of two or more."}}, "run_times": {"this_property": ["r²SCAN single point with band energies, 6 runs (28 atoms, 50 k-points): from 22 s (bands at 2 k-points) to 5.4 min (bands at 320 k-points) on 16 vCPUs, summing to 15 min.", "BoltzTraP2, band interpolation and Boltzmann transport (28 atoms, 4 bands, 573 irreducible k-points): 8 s on 4 vCPUs (AMD EPYC).", "Together these used 4.0 vCPU-hours."]}}